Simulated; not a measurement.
{"series": "The slip by 1/6[1 1 -2] on (1 1 1), in the glide set in zinc-blende ZnSe, by normal strain", "what_changes": "the normal strain", "about": "These values are gathered from the members' own records, and the series may have further members that aren't given here. A pair of members is compared in the methods that have both. The methods disagree on it if two put it in opposite orders, each by more than any stated margin, and it's otherwise too close to tell if one is within that margin. Signs are counted likewise. A percentage is null where the mean size is within the margin. Agreement between methods doesn't show that they're right.", "quantities": [{"quantity": "the highest energy on the straight path, in mJ/m²", "methods_and_checks": [{"for": ["−3% of normal strain", "+3% of normal strain"], "about": "r²SCAN relaxed a member in the DFT code, with plane waves and PAW, and any other functional is a single point on that structure, scaled to its own volume but for HSE06 and TASK. The strain lies along the normal, with the plane's lattice held. Every functional's energy is at r²SCAN's constant normal stress, and counts the work done against that, which is most of the strain's effect, so their agreement on it says little. The energy of slip hasn't been checked against measurements. The effect of strain or of carriers hasn't been checked against measurements."}, {"for": ["none"], "about": "r²SCAN relaxed a member in the DFT code, with plane waves and PAW, and any other functional is a single point on that structure, scaled to its own volume but for HSE06 and TASK. The energy of slip hasn't been checked against measurements."}], "members": [{"member": "−3% of normal strain", "r2SCAN": 822.0, "HSE06": 815.0, "PBEsol": 862.0, "LDA": 934.0}, {"member": "none", "r2SCAN": 714.0, "HSE06": 708.0, "PBEsol": 750.0, "LDA": 821.0}, {"member": "+3% of normal strain", "r2SCAN": 626.0, "HSE06": 621.0, "PBEsol": 657.0, "LDA": 726.0}], "agreement": {"margin": 5.0, "all methods": {"on_each_member's_sign": {"agree": 3, "disagree": 0}, "on_each_pair's_order": {"agree": 3, "disagree": 0}}, "HSE06 against r2SCAN": {"on_each_member's_sign": {"agree": 3, "disagree": 0}, "on_each_pair's_order": {"agree": 3, "disagree": 0}, "mean_difference": -6.0, "mean_absolute_difference_as_percent_of_the_mean_size": 0.8, "mean_absolute_difference_in_changes_between_members_as_percent_of_their_mean_size": 1.0}, "PBEsol against r2SCAN": {"on_each_member's_sign": {"agree": 3, "disagree": 0}, "on_each_pair's_order": {"agree": 3, "disagree": 0}, "mean_difference": 35.7, "mean_absolute_difference_as_percent_of_the_mean_size": 4.9, "mean_absolute_difference_in_changes_between_members_as_percent_of_their_mean_size": 4.6}, "LDA against r2SCAN": {"on_each_member's_sign": {"agree": 3, "disagree": 0}, "on_each_pair's_order": {"agree": 3, "disagree": 0}, "mean_difference": 106.0, "mean_absolute_difference_as_percent_of_the_mean_size": 14.8, "mean_absolute_difference_in_changes_between_members_as_percent_of_their_mean_size": 6.1}}}]}